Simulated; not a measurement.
{"formula": "YPtAsO", "space_group": "P4/nmm", "property": "orbital make-up of the electronic states", "method": {"name": "r²SCAN, with Löwdin's projections of the states", "program": "our DFT code", "known_error": "In our tests on 61 crystals, our DFT code and VASP agreed within 0.05 eV on a centre and 1 point on a share nine times in ten, but another choice of orbitals often changes a share by 10 to 60% of itself, and typically moves a centre by 0.1 eV, or by 0.3 for an early metal's d and 0.7 for a metal's p."}, "notes": ["Our DFT code projects the states on free atoms' orbitals, made orthogonal by Löwdin's method, and our own script averages over energy, so counts and shares are approximate.", "A shell's centre is the mean energy of the middle 80% of its filled states, over all its element's atoms, and its marks are the means around their 10% and 90% points. Its count includes its share of the bonds, so a formally empty shell has one too.", "What a shell has below the lowest energy that is counted, as in the 2s bands of N, O and F, is left out, so its count can be short.", "Energies are from the Fermi level, and states are counted down to −12 eV, or −17 for As 4s. A shell may have gaps between its marks, so its centre is a mean and needn't be a level. Weight in a distant band can pull a mark far out, and the centre too.", "Densities of states are of both spins, and are converged to about 5%, except beside narrow peaks and in dips. Those at the Fermi level are averaged over about 0.1 eV, so beside a steep edge they take in its tail.", "The rest of the states lies in shells that aren't named, such as most elements' outer s, or in no orbital, as between the atoms. Most metals' empty p shells aren't projected on, so their neighbours' counts and shares take in part of that weight.", "The d shell of Y is wide enough to take in part of the neighbours' states, so its weight in the filled states and at the Fermi level can be too high.", "These states are calculated without spin–orbit coupling, which would split Pt 5d."], "structure": {"origin_choice": 2, "cell": {"a": 4.128, "c": 7.922}, "sites": [["Y", "2c", 0.25, 0.25, 0.3744], ["Pt", "2a", 0.75, 0.25, 0], ["As", "2c", 0.25, 0.25, 0.824], ["O", "2b", 0.75, 0.25, 0.5]], "relaxed_in": "r²SCAN", "starting_structure": "a guess, made by putting other elements into a known structure and scaling its cell"}, "values": {"filled_shells": {"Y 4d": {"electrons_per_atom": 1.3, "centre_eV": -4.78, "lower_mark_eV": -6.4, "upper_mark_eV": -1.3}, "Pt 5d": {"electrons_per_atom": 8.8, "centre_eV": -4.22, "lower_mark_eV": -6.4, "upper_mark_eV": -1.7}, "As 4s": {"electrons_per_atom": 1.7, "centre_eV": -12.17, "lower_mark_eV": -13.4, "upper_mark_eV": -4.9}, "As 4p": {"electrons_per_atom": 3.5, "centre_eV": -4.65, "lower_mark_eV": -7.1, "upper_mark_eV": -0.8}, "O 2p": {"electrons_per_atom": 4.9, "centre_eV": -4.82, "lower_mark_eV": -6.0, "upper_mark_eV": -3.6}}, "states_at_the_fermi_level_per_eV_per_atom": 0.37, "mean_states_per_eV_per_atom_in_ranges_from_the_fermi_level": {"−1.5 to 0 eV": 0.3, "−0.3 to 0 eV": 0.36, "0 to 0.3 eV": 0.48, "0 to 1.5 eV": 0.32}, "shares_at_the_fermi_level_percent": {"As 4p": 40, "Pt 5d": 34, "Y 4d": 12, "O 2p": 4, "As 4s": 1, "the rest": 11}, "states_at_the_fermi_level_per_eV_per_atom_of_its_element": {"Y 4d": 0.17, "Pt 5d": 0.51, "As 4s": 0.014, "As 4p": 0.59, "O 2p": 0.054}}, "ground_state": {"method": "r²SCAN", "program": "our DFT code", "energy_above_hull_meV_per_atom": 190, "magnetic_order": "none"}, "notes_on_the_results": {"notes": ["Within 1.5 eV of the Fermi level the density of states, per eV and atom and averaged over about 0.1 eV, is highest (0.65) at +0.35 eV. It stays above half of that from −0.72 to +0.62 eV. Within 1.5 eV of the Fermi level it is lowest (0.096) at the upper end of that range."]}, "run_times": {"this_property": ["Our DFT code, r²SCAN single point with density of states (8 atoms, 405 k-points, 2,304-point k-mesh for the density of states): 12 s on 16 vCPUs (AMD EPYC)."]}}